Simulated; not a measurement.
{"reaction": "RhCl3 + SiH3 → RhCl2 + SiH3Cl", "what": "Abstraction in the gas: SiH3 takes Cl from Rh.", "about": "One reaction of two uncharged molecules in the gas. The first is a precursor for atomic layer or chemical vapour deposition, a fragment of one or the product of its earlier exchanges, and the other a co-reactant, etchant, by-product or radical that it may meet. Such reactions run where doses overlap, and are only analogues of those on a surface. The reaction was listed by rule, so the same pair may react faster in another way, and its molecules may never have been made. Each is taken as a monomer, though some, such as BH3 and many of Al's, dimerise. Formulas show which atoms are joined, and no multiple bonds.", "method": {"program": "PySCF 2.15.1, in Gaussian basis sets with density fitting. Elements beyond Kr have scalar-relativistic core potentials, and lighter ones no relativity.", "search": "The learned potential OrbMol-v2 searched each molecule's shapes, conformers and spins. It sought the path from random guesses with the bonds half made, and by drawing the free molecules together, and followed each saddle down on both sides. Isomers of one complex are taken to interconvert freely.", "structures": "The lowest few forms of each molecule and the lowest path's saddles were relaxed in ωB97X-D3(BJ), in def2-TZVP with def2-SVP on C and H. So were that path's intermediates, and the reactants' complex and the deepest one where the potential binds them by over 34 kJ/mol, in one whole spin. That functional also gave the harmonic vibrations (by finite differences), the dipoles, the Mayer bond orders and the Hirshfeld charges, whose free atoms are spherical, spin-restricted Hartree–Fock ones.", "energies": "Single points on those structures in def2-TZVPD, with no counterpoise correction. ωB97M-V is the main method, and each molecule has the spin that is lowest in it. Open shells are unrestricted, and so is a singlet saddle, pair's complex or molecule with a partly filled d shell, where ωB97X-D3(BJ) finds that lower. Those states were tested for stability only in that functional, from which the others start. The d⁰ molecules of Cr, Ru and Os were tested too, unless a doubt says otherwise, but are taken as open shells only where all four functionals prefer that by 8 kJ/mol or more, since exact exchange favours it. Other singlet molecules are restricted and untested. r²SCAN has no exact exchange, and usually puts barriers too low. Spin–orbit coupling is left out, but for the levels of free O, OH and halogen atoms, which are from separate first-order PBE0 runs in our DFT code.", "CCSD(T)": "On restricted Hartree–Fock orbitals with a frozen core, in def2-TZVPP, plus MP2's change on going to def2-QZVPP. It isn't extrapolated to a complete basis. Transition metals' outer s and p shells, and the d shells of Ga to Br and In to I, are correlated in these valence bases with no counterpoise correction, which overbinds their saddles and complexes (by up to 26 kJ/mol, or 39%, in a few tests in MP2).", "thermal_terms": "Ideal gases at 1 bar, of rigid rotors with unscaled harmonic vibrations, each in one conformer. The entropy of modes under about 100 cm⁻¹ is damped by Grimme's formula. All the methods share these terms.", "rates": "Transition-state theory from the free reactants over each saddle, with Eckart's tunnelling. That is in series with their meeting, as hard spheres 5 Å across, and with the products' parting, by detailed balance with such a meeting (or for a single product, with its falling apart at kT/h). They're forward rates, in the limit of high pressure, with any complex in a steady state. An error of 10 kJ/mol changes one eightfold at 300 °C. The shared entropies' error can be tenfold too, and isn't in the spread."}, "known_errors": ["Against measurements on small molecules, ωB97M-V missed three of our five marks. Its reaction enthalpies are off by 7 kJ/mol on average (8%) in 27 cases with no transition metal, which passed, and by 20 (24%) in 14 with one, which missed. Its 16 rates of abstraction are off threefold on average, which passed. Its 12 other rates are off twentyfold, and their changes between like cases by 106%, which missed. The worst are its only two of transition metals: Ti(NMe2)4 with NH3 is ten million times too slow, for no known reason, and Fe(CO)4 with H2, which changes spin, 20,000 times too fast. Its 20 activation energies are off by 7 kJ/mol (42%), which missed. In that order CCSD(T), which lacks that Ti case, is off by 6%, 16%, elevenfold, eightfold and 21%. Four more cases have no calculated rate. Nearly all the rates are of silanes and germanes, and none is of Mo, W, Ru, Rh or Ir, nor of an exchange between centres, a silylation, an addition to an oxo or a transfer of O.", "In 47 random cases with a rate, most of them small, a separate search from other random starts gave one over ten times higher in 1 (2%), by 300,000 times, and over ten times lower in 2.", "DFT refines only the potential's lowest saddle for a stage, unless that fails. "], "molecules": {"RhCl3": {"spin": "singlet", "other_spins_over_it_kJ_mol": {"triplet": {"ωB97M-V": 8.6, "PW6B95-D3(BJ)": -3.1, "PBE0-D3(BJ)": -10.5, "r²SCAN-D4": -22.6}, "quintet": {"ωB97M-V": 30.4, "PW6B95-D3(BJ)": 22.2, "PBE0-D3(BJ)": 11.1, "r²SCAN-D4": -10.9}}, "reacting_bonds": ["Rh–Cl 2.16 Å, order 1.09"], "charges_e": ["Rh +0.47"], "dipole_D": 2.44, "symmetry_number": 3}, "SiH3": {"spin": "doublet", "dipole_D": 0.01, "symmetry_number": 3}, "RhCl2": {"spin": "quartet", "other_spins_over_it_kJ_mol": {"doublet, as one determinant that mixes spins (⟨S²⟩ is 1.76 in ωB97M-V), so the pure spin's gap can be far from this": {"ωB97M-V": 49.8, "PW6B95-D3(BJ)": 37.3, "PBE0-D3(BJ)": 37.6, "r²SCAN-D4": 32.6}}, "charges_e": ["Rh +0.49"], "dipole_D": 0.04, "symmetry_number": 2}, "SiH3Cl": {"spin": "singlet", "reacting_bonds": ["Si–Cl 2.05 Å, order 1.13"], "charges_e": ["Si +0.34"], "dipole_D": 1.34, "symmetry_number": 3}}, "reaction_enthalpy_at_298_K_kJ_mol": {"ωB97M-V": -275.1, "PW6B95-D3(BJ)": -257.1, "PBE0-D3(BJ)": -253.4, "r²SCAN-D4": -221.0, "CCSD(T)": -251.7, "range": "54.1 kJ/mol, 21% of their mean size", "signs": "agree"}, "of_which_zero_point_kJ_mol": 9.3, "reaction_entropy_at_298_K_J_mol_K": -8.9, "ωB97M-V_reaction_free_energy_at_1_bar_kJ_mol": {"100 °C": -271.7, "200 °C": -270.6, "300 °C": -269.4, "400 °C": -268.3}, "paths": [{"whole_spin": "doublet", "tries": 336, "path": "The lowest found. A lower one may exist.", "stages": [{"saddle_between": "the reactants' complex and the products' complex, by descents in DFT", "imaginary_mode_cm-1": "136i", "enthalpy_over_the_free_reactants_at_298_K_kJ_mol": {"ωB97M-V": -246.0, "PW6B95-D3(BJ)": -240.2, "PBE0-D3(BJ)": -234.7, "r²SCAN-D4": -221.4, "CCSD(T)": -232.1, "range": "24.6 kJ/mol, 10% of their mean size", "signs": "agree"}, "of_which_zero_point_kJ_mol": 12.4, "entropy_at_298_K_J_mol_K": -153.8, "parting": ["Rh–Cl 2.31 Å, order 0.64"], "forming": ["Si–Cl 2.31 Å, order 0.63"], "other_bonds_between_the_two": ["Rh–Si 2.58 Å, order 0.44"], "charge_on_the_first_reactants_atoms_e": -0.09, "spin_on_them": 1.01, "structure_Å": "Rh 0.00 0.00 0.00; Cl 1.15 1.88 -0.18; Cl 1.69 -1.40 -0.04; Cl -1.90 1.12 0.68; Si -0.29 1.06 2.34; H -1.18 0.28 3.23; H 1.08 0.55 2.53; H -0.34 2.51 2.58"}], "lowest_complexes_found": [{"what": "the products' complex", "enthalpy_over_the_free_reactants_at_298_K_kJ_mol": {"ωB97M-V": -327.3, "PW6B95-D3(BJ)": -319.0, "PBE0-D3(BJ)": -317.9, "r²SCAN-D4": -309.7, "range": "17.6 kJ/mol, 6% of their mean size", "signs": "agree"}, "entropy_at_298_K_J_mol_K": -152.6, "parting": ["Rh–Cl 2.48 Å, order 0.38"], "forming": ["Si–Cl 2.09 Å, order 0.98"], "other_bonds_between_the_two": ["Rh–Si 2.34 Å, order 0.60", "Rh–H 1.70 Å, order 0.36"], "charge_on_the_first_reactants_atoms_e": -0.22, "spin_on_them": 1.0}, {"what": "the reactants' complex", "enthalpy_over_the_free_reactants_at_298_K_kJ_mol": {"ωB97M-V": -267.9, "PW6B95-D3(BJ)": -271.2, "PBE0-D3(BJ)": -273.2, "r²SCAN-D4": -278.2, "range": "10.3 kJ/mol, 4% of their mean size", "signs": "agree"}, "entropy_at_298_K_J_mol_K": -149.2, "parting": ["Rh–Cl 2.16 Å, order 1.09"], "forming": ["Si–Cl 2.99 Å, order 0.07"], "other_bonds_between_the_two": ["Rh–Si 2.31 Å, order 0.87"], "charge_on_the_first_reactants_atoms_e": -0.07, "spin_on_them": 1.03}]}, {"whole_spin": "quartet", "tries": 80, "path": "The lowest found. A lower one may exist.", "stages": [{"no_barrier": "On the potential the free reactants can fall together into the products' complex with no barrier. ωB97X-D3(BJ) single points at 18 places on that approach, from -217 to -324 kJ/mol over those molecules in their lowest spins, show none over 4 kJ/mol, though one between two of them wouldn't show, and that functional and basis tend to bind more than ωB97M-V does."}]}], "rates": {"whole_spin": "doublet", "°C": [100, 200, 300, 400], "log10_rate_constant_cm3_per_molecule_and_s": {"ωB97M-V": [-9.4, -9.3, -9.3, -9.2], "PW6B95-D3(BJ)": [-9.4, -9.3, -9.3, -9.2], "PBE0-D3(BJ)": [-9.4, -9.3, -9.3, -9.2], "r²SCAN-D4": [-9.4, -9.3, -9.3, -9.2], "CCSD(T)": [-9.4, -9.3, -9.3, -9.2], "range": [0.0, 0.0, 0.0, 0.0]}, "ωB97M-V_log10_chance_per_collision": [0.0, 0.0, 0.0, 0.0], "ωB97M-V_limited_at_300_°C_by": "the reactants' meeting, so this is only a ceiling, and the need to line up can make the real rate far lower", "ωB97M-V_tunnelling_factor_at_the_highest_saddle": [1.0, 1.0, 1.0, 1.0]}, "doubts": ["Some of these results are doubtful; see the notes after them."], "notes_on_the_results": {"doubts": ["RhCl3 is lower as a triplet in PW6B95-D3(BJ) (3 kJ/mol) and PBE0-D3(BJ) (10 kJ/mol) and r²SCAN-D4 (23 kJ/mol), but every method's values are for the singlet.", "RhCl3 is lower as a quintet in r²SCAN-D4 (11 kJ/mol), but every method's values are for the singlet.", "CCSD(T) is unsure for RhCl2, whose T1 diagnostic is 0.056.", "CCSD(T) is unsure for the doublet saddle, whose T1 diagnostic is 0.051.", "The rate is the doublet path's, which the products in their lowest spins can reach only by a change of spin. That crossing wasn't calculated, and can make it far slower, unless they can first form in that spin at little cost.", "Its highest saddle lies below the free reactants in electronic energy, where transition-state theory overstates the rate. No barrier was sought on the way into the complex before it."]}, "run_times": ["search over shapes, conformers and spins, with the learned potential OrbMol-v2, 4 runs (3 to 5 atoms): 12 to 26 s each on 4 vCPUs (AMD EPYC, Intel Xeon).", "ωB97X-D3(BJ) relaxations and vibrations, and single points in four functionals, in PySCF, 2 runs (3 to 4 atoms): 610 to 2,170 s each on 16 vCPUs (AMD EPYC).", "ωB97X-D3(BJ) relaxations and vibrations, and single points in four functionals, in PySCF, 2 runs (4 to 5 atoms): 22 to 37 s each on 4 vCPUs (AMD EPYC).", "search for a reaction's path, with the learned potential OrbMol-v2, 3 runs (8 atoms): 89 to 266 s each on 16 vCPUs (AMD EPYC, Intel Xeon).", "ωB97X-D3(BJ) saddle search and vibrations, and single points in four functionals, in PySCF (8 atoms): 2,213 s on 8 vCPUs (AMD EPYC).", "ωB97X-D3(BJ) relaxation of a complex, its vibrations, and single points in four functionals, in PySCF, 2 runs (8 atoms): 645 to 1,170 s each on 8 vCPUs (AMD EPYC).", "CCSD(T) in a triple-zeta basis, and MP2 in that and a quadruple-zeta one, in PySCF (8 atoms): 4,892 s on 16 vCPUs (AMD EPYC).", "ωB97X-D3(BJ) single points along a path, in PySCF (8 atoms): 2,045 s on 8 vCPUs (AMD EPYC).", "CCSD(T) in a triple-zeta basis, and MP2 in that and a quadruple-zeta one, in PySCF, 2 runs (3 to 4 atoms): 411 to 467 s each on 8 vCPUs (AMD EPYC).", "CCSD(T) in a triple-zeta basis, and MP2 in that and a quadruple-zeta one, in PySCF, 2 runs (4 to 5 atoms): 16 to 24 s each on 4 vCPUs (AMD EPYC)."]}